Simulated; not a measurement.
{"series": "The 180° wall on (110), with the tetragonal pattern reversed and the polar layers in register, moving so that the threefold oxygens pass through the cations' plane, into the next tetrahedron along c, with Gd in place of a cation, with a charge of −1, at (0, 0, 0) of the non-polar parent's cell, in a supercell of 216 sites", "what_changes": "the crystal", "about": "These values are gathered from the members' own records, and the series may have further members that aren't given here. A pair of members is compared in the methods that have both. The methods disagree on it if two put it in opposite orders, each by more than any stated margin, and it's otherwise too close to tell if one is within that margin. Signs are counted likewise. A percentage is null where the mean size is within the margin. Agreement between methods doesn't show that they're right.", "quantities": [{"quantity": "the defect's binding energy to the wall, in eV", "methods_and_checks": ["Plane-wave PAW DFT at 0 K in the DFT code. The structures are r²SCAN+rVV10's, and the other methods are single points on those, scaled to their own lattices. No measured binding energy was found. In cells of 1.5 to 2.25 times the area, those of 54 cases in wurtzites changed on average by 7% of their mean size (one more took another form), three in PbTiO₃ by 27% and nine in HfO₂ by 23%."], "members": [{"member": "HfO₂", "note": "The clean barrier in this cell is 20% above that of the same wall in its narrowest cell, for equal areas.", "r²SCAN+rVV10": 0.057, "r²SCAN": 0.058, "PBEsol": 0.051, "LDA": 0.05, "HSE06": 0.058}, {"member": "Hf₀.₅Zr₀.₅O₂ (ordered, in planes that alternate along c)", "note": "The clean barrier in this cell is 20% above that of the same wall in its narrowest cell, for equal areas.", "r²SCAN+rVV10": 0.051, "r²SCAN": 0.052, "PBEsol": 0.046, "LDA": 0.045, "HSE06": 0.053}], "agreement": {"margin": 0.02, "all methods": {"on_each_member's_sign": {"agree": 2, "disagree": 0}, "on_each_pair's_order": {"agree": 0, "disagree": 0, "too_close_to_tell": 1}}, "r²SCAN against r²SCAN+rVV10": {"on_each_member's_sign": {"agree": 2, "disagree": 0}, "on_each_pair's_order": {"agree": 0, "disagree": 0, "too_close_to_tell": 1}, "mean_difference": 0.001, "mean_absolute_difference_as_percent_of_the_mean_size": 1.9, "mean_absolute_difference_in_changes_between_members_as_percent_of_their_mean_size": null}, "PBEsol against r²SCAN+rVV10": {"on_each_member's_sign": {"agree": 2, "disagree": 0}, "on_each_pair's_order": {"agree": 0, "disagree": 0, "too_close_to_tell": 1}, "mean_difference": -0.0055, "mean_absolute_difference_as_percent_of_the_mean_size": 10.2, "mean_absolute_difference_in_changes_between_members_as_percent_of_their_mean_size": null}, "LDA against r²SCAN+rVV10": {"on_each_member's_sign": {"agree": 2, "disagree": 0}, "on_each_pair's_order": {"agree": 0, "disagree": 0, "too_close_to_tell": 1}, "mean_difference": -0.0065, "mean_absolute_difference_as_percent_of_the_mean_size": 12.0, "mean_absolute_difference_in_changes_between_members_as_percent_of_their_mean_size": null}, "HSE06 against r²SCAN+rVV10": {"on_each_member's_sign": {"agree": 2, "disagree": 0}, "on_each_pair's_order": {"agree": 0, "disagree": 0, "too_close_to_tell": 1}, "mean_difference": 0.0015, "mean_absolute_difference_as_percent_of_the_mean_size": 2.8, "mean_absolute_difference_in_changes_between_members_as_percent_of_their_mean_size": null}}}, {"quantity": "the highest climb to pass the defect, in the harder direction, less the clean wall's barrier, in eV", "methods_and_checks": ["Plane-wave PAW DFT at 0 K in the DFT code. The structures are r²SCAN+rVV10's, and the other methods are single points on those, scaled to their own lattices. These barriers are for a periodic cell, and none has been checked against a measurement. In AlN eight defects' effects on one changed by 100% of their mean size, on average, in a cell of twice the area."], "members": [{"member": "HfO₂", "note": "The clean barrier in this cell is 20% above that of the same wall in its narrowest cell, for equal areas.", "r²SCAN+rVV10": 0.117, "r²SCAN": 0.142, "PBEsol": 0.117, "LDA": 0.098, "HSE06": 0.154}, {"member": "Hf₀.₅Zr₀.₅O₂ (ordered, in planes that alternate along c)", "note": "The clean barrier in this cell is 20% above that of the same wall in its narrowest cell, for equal areas.", "r²SCAN+rVV10": 0.112, "r²SCAN": 0.135, "PBEsol": 0.11, "LDA": 0.089, "HSE06": 0.147}], "agreement": {"margin": 0.02, "all methods": {"on_each_member's_sign": {"agree": 2, "disagree": 0}, "on_each_pair's_order": {"agree": 0, "disagree": 0, "too_close_to_tell": 1}}, "r²SCAN against r²SCAN+rVV10": {"on_each_member's_sign": {"agree": 2, "disagree": 0}, "on_each_pair's_order": {"agree": 0, "disagree": 0, "too_close_to_tell": 1}, "mean_difference": 0.024, "mean_absolute_difference_as_percent_of_the_mean_size": 21.0, "mean_absolute_difference_in_changes_between_members_as_percent_of_their_mean_size": null}, "PBEsol against r²SCAN+rVV10": {"on_each_member's_sign": {"agree": 2, "disagree": 0}, "on_each_pair's_order": {"agree": 0, "disagree": 0, "too_close_to_tell": 1}, "mean_difference": -0.001, "mean_absolute_difference_as_percent_of_the_mean_size": 0.9, "mean_absolute_difference_in_changes_between_members_as_percent_of_their_mean_size": null}, "LDA against r²SCAN+rVV10": {"on_each_member's_sign": {"agree": 2, "disagree": 0}, "on_each_pair's_order": {"agree": 0, "disagree": 0, "too_close_to_tell": 1}, "mean_difference": -0.021, "mean_absolute_difference_as_percent_of_the_mean_size": 18.3, "mean_absolute_difference_in_changes_between_members_as_percent_of_their_mean_size": null}, "HSE06 against r²SCAN+rVV10": {"on_each_member's_sign": {"agree": 2, "disagree": 0}, "on_each_pair's_order": {"agree": 0, "disagree": 0, "too_close_to_tell": 1}, "mean_difference": 0.036, "mean_absolute_difference_as_percent_of_the_mean_size": 31.4, "mean_absolute_difference_in_changes_between_members_as_percent_of_their_mean_size": null}}}]}